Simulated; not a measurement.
{"material": "R3m MoS₂(0001) on Fm-3m GeTe(111)", "family": "junctions of semiconductors and insulators", "design": {"substrate": "GeTe Fm-3m", "film": "MoS2 R3m", "fit": 1}, "method": "One abrupt interface between two stoichiometric slabs in vacuum, at 0 K, with the film strained to the substrate. Indices are on the axes of each space group's standard setting. Each crystal was relaxed beforehand in r²SCAN+rVV10 in VASP. The learned potential PET-MAD ranked its faces and endings, and with D3 chose the arrangement, and but for magnetic metals and some other magnets set the film's thinning and inner displacements and each slab's far face, which DFT holds as they are. r²SCAN+rVV10 in our DFT code (PAW, 480 eV, dipole correction) relaxed up to 6 Å on each side of the interface, and the same atoms of each slab alone, for up to three pairs of endings. The values are those of the pair with the highest work of separation less the cost of its two cuts, which is the potential's less what the bare slabs gain in DFT. Band edges are those of the unstrained bulk crystals in HSE06, plus any spin–orbit shift from r²SCAN in VASP, lined up by the atoms' potentials in each slab's middle, and followed to the interface along any field there.", "check_against_measurements": {"summary": "The valence offsets were compared with published measurements on 103 pairs, whatever face was measured, and the conduction offsets on 40, many of them derived from measured gaps. They were 0.91 and 0.93 eV off (root mean square). Half of the valence offsets were within 0.38 eV, but 19 missed by over 1 eV, and the worst by 3.9 eV. Sorted afterwards, those with a face that is said to be made neutral by a partly filled plane, or with a warning of a field, did no better than predicting no change, and those with a gap of over 6 eV were about 1.2 eV off. The work and the dipole are unchecked. About a fifth of the library was added after this comparison: most of its magnets, ordered alloys and semimetals, every crystal of over 24 atoms, and those with Pr, Nd or a noble gas.", "properties": {"valence offset": {"bar": "missed, with a mean error in a change of 0.92 eV, against a bar of 0.35 and 1.76 for predicting no change", "least_change_taken_as_resolved": "0.95 eV"}, "conduction offset": {"bar": "missed, with a mean error in a change of 0.70 eV, against a bar of 0.35 and 1.42 for predicting no change", "least_change_taken_as_resolved": "0.95 eV"}}}, "known_limit": "Our DFT code often warns that a k-mesh, which is shifted off Γ, lacks the crystal's symmetry. For 107 bulk crystals with that warning, the HSE06 gaps were within 0.1 eV of VASP's. Its effect on the slabs is untested.", "warnings": ["Spin–orbit coupling may close or invert GeTe's gap, which these edges don't allow for, so they may be out by a few tenths of an eV.", "Nothing tests how far the two crystals would react in time, or whether this interface could be grown. Other faces, endings or oxygen contents can give very different values."], "caution": "Some of these results are doubtful; see the notes after them.", "substrate": {"formula": "GeTe", "space_group": "Fm-3m", "lattice_lengths_A": [5.945, 5.945, 5.945], "face": "(111)", "cells_in_the_ending": 2, "outer_planes_before_relaxing": "Ge, Te₂ at 1.7 Å", "on_the_relaxed_bare_face": "each element's outermost atom lies at a depth of 0.0 Å for Ge and 1.3 Å for Te", "hse06_gap_eV": 0.28, "r2scan_rvv10_gap_without_spin_orbit_coupling_eV": 0.12, "spin_orbit_coupling_included": true, "bare_ionisation_energy_eV": 4.43, "bare_electron_affinity_eV": 4.15}, "film": {"formula": "MoS2", "space_group": "R3m", "lattice_lengths_A": [3.178, 3.178, 18.608], "face": "(0001)", "cells_in_the_ending": 1, "outer_planes_before_relaxing": "S, Mo at 1.6 Å", "on_the_relaxed_bare_face": "each element's outermost atom lies at a depth of 0.0 Å for S and 1.6 Å for Mo", "note": "The lattice lengths are the unstrained crystal's, and the bare levels the strained film's.", "hse06_gap_eV": 1.41, "r2scan_rvv10_gap_without_spin_orbit_coupling_eV": 1.02, "spin_orbit_coupling_included": true, "bare_ionisation_energy_eV": 5.74, "bare_electron_affinity_eV": 4.33}, "fit": "7 cells of MoS₂(0001) on 4 of GeTe(111), with [5-4-10] along [01-1], in 61.2 Å² and 140 atoms; the film is strained by +0.0% and +0.0% in the plane and +0.4% along its normal", "values": {"valence_offset_eV": -1.1, "conduction_offset_eV": 0.03, "work_of_separation_J_per_m2": 0.32, "shortest_distance_across_A": 2.97, "interface_dipole_eV": 0.21, "alignment": "between types I and II, as the two conduction edges are nearly level"}, "standard_errors": {}, "definitions": {"valence_offset_eV": "The film's valence edge less the substrate's.", "conduction_offset_eV": "The film's conduction edge less the substrate's.", "work_of_separation_J_per_m2": "The energy to part the interface into two relaxed slabs, with the film still strained.", "shortest_distance_across_A": "The shortest distance between an atom of the substrate and one of the film.", "interface_dipole_eV": "How far joining raises the film's levels against the substrate's, from where a common vacuum level puts them."}, "search": ["the learned potential PET-MAD, with D3's dispersion, relaxed 32 placings, and has a work of separation of 0.39 J/m² for this one", "GeTe(111) is made neutral by a partly filled outer plane, and ends, before relaxing and in 2 cells of its face, in Ge, Te₂ at 1.7 Å", "MoS₂ ends, before relaxing and in one cell of its face, in S, Mo at 1.6 Å"], "other_endings": [], "bonding": "shortest distance across 2.97 Å (S–Ge, the film's atom first); contacts within 1.17 times their covalent radii and 0.7 Å of both atoms' shortest: none", "structure": {"cell_A": [[4.204, 7.281, 0.0], [-8.407, 0.0, 0.0], [0.0, 0.0, 61.44]], "symbols": "Ge Te Te Ge Ge Te Te Ge Ge Te Te Ge Ge Te Te Ge Ge Te Te Ge Ge Te Te Ge Ge Te Te Ge Ge Te Te Ge Ge Te Te Ge Ge Te Te Ge Ge Te Te Ge Ge Te Te Ge Ge Te Te Ge Ge Te Te Ge S Mo S S Mo S S Mo S S Mo S S Mo S S Mo S S Mo S S Mo S S Mo S S Mo S S Mo S S Mo S S Mo S S Mo S S Mo S S Mo S S Mo S S Mo S S Mo S S Mo S S Mo S S Mo S S Mo S S Mo S S Mo S S Mo S S Mo S S Mo S", "substrate_atoms": 56, "positions_from_the_learned_potential_A": [[-2.09, 6.06, 6.87], [-4.19, 4.82, 8.24], [-2.1, 1.15, 8.26], [0.01, 0.04, 9.79], [-2.1, 3.71, 10.31], [-2.1, 6.01, 11.86], [-4.2, 2.41, 11.77], [-2.1, 1.21, 13.54], [-0.0, 4.85, 13.54], [-4.2, 7.28, 15.26], [-2.1, 3.64, 15.26], [-4.2, 2.43, 16.97], [-2.1, 6.07, 16.97], [-2.1, 1.21, 18.69], [-0.0, 4.85, 18.69], [-2.1, 3.64, 20.4], [4.2, 7.28, 20.4], [-4.2, 2.43, 22.12], [-2.1, 6.07, 22.12], [-4.2, 4.85, 23.84], [-2.1, 1.21, 23.84], [-2.11, 3.69, 25.5], [-8.39, 0.02, 25.55], [-2.11, 6.02, 27.07], [-4.21, 2.37, 27.58], [-4.23, 4.9, 29.07], [-2.11, 1.27, 29.11], [-2.08, 3.69, 30.4], [2.12, 6.06, 6.87], [0.01, 4.82, 8.24], [-6.3, 1.15, 8.26], [-4.2, 0.04, 9.79], [2.11, 3.71, 10.31], [2.1, 6.01, 11.86], [0.0, 2.41, 11.77], [-6.31, 1.21, 13.54], [-4.2, 4.85, 13.54], [0.0, 7.28, 15.26], [-6.31, 3.64, 15.26], [0.0, 2.43, 16.97], [2.1, 6.07, 16.97], [-6.31, 1.21, 18.69], [-4.2, 4.85, 18.69], [2.1, 3.64, 20.4], [-0.0, 7.28, 20.4], [0.0, 2.43, 22.12], [2.1, 6.07, 22.12], [0.0, 4.85, 23.84], [-6.31, 1.21, 23.84], [2.1, 3.7, 25.5], [-4.21, 0.01, 25.57], [2.07, 5.97, 27.08], [-0.01, 2.38, 27.56], [0.05, 4.96, 29.0], [-6.33, 1.21, 29.07], [2.06, 3.62, 30.4], [-0.17, 3.99, 54.57], [0.43, 2.26, 53.02], [-0.17, 3.99, 51.47], [1.03, 5.38, 48.43], [1.63, 3.64, 46.87], [1.03, 5.38, 45.32], [1.63, 3.64, 42.2], [-0.17, 3.99, 40.65], [1.63, 3.64, 39.09], [-0.16, 3.98, 36.06], [0.43, 2.24, 34.51], [-0.16, 3.97, 32.96], [-3.17, 2.95, 54.57], [-2.57, 1.22, 53.02], [-3.17, 2.95, 51.47], [-1.97, 4.34, 48.43], [-1.37, 2.6, 46.87], [-1.97, 4.34, 45.32], [-1.37, 2.6, 42.2], [-3.17, 2.95, 40.65], [-1.37, 2.6, 39.09], [-3.17, 2.93, 36.06], [-2.56, 1.2, 34.5], [-3.18, 2.93, 32.97], [-0.77, 0.87, 54.57], [-4.37, 6.42, 53.02], [-0.77, 0.87, 51.47], [0.43, 2.26, 48.43], [-7.37, 0.52, 46.87], [0.43, 2.26, 45.32], [-7.37, 0.52, 42.2], [-0.77, 0.87, 40.65], [-7.37, 0.52, 39.09], [-0.77, 0.86, 36.06], [-4.36, 6.41, 34.51], [-0.75, 0.86, 32.95], [-6.17, 1.91, 54.57], [-5.57, 0.18, 53.02], [-6.17, 1.91, 51.47], [-4.97, 3.3, 48.43], [-4.37, 1.56, 46.87], [-4.97, 3.3, 45.32], [-4.37, 1.56, 42.2], [-6.17, 1.91, 40.65], [-4.37, 1.56, 39.09], [-6.17, 1.89, 36.06], [-5.56, 0.16, 34.51], [-6.17, 1.89, 32.97], [0.43, 7.11, 54.57], [1.03, 5.38, 53.02], [0.43, 7.11, 51.47], [-2.57, 1.22, 48.43], [2.23, 6.76, 46.87], [-2.57, 1.22, 45.32], [2.23, 6.76, 42.2], [0.43, 7.11, 40.65], [2.23, 6.76, 39.09], [0.44, 7.1, 36.06], [1.03, 5.37, 34.5], [0.44, 7.1, 32.94], [2.83, 5.03, 54.57], [-4.97, 3.3, 53.02], [2.83, 5.03, 51.47], [-4.37, 6.42, 48.43], [-3.77, 4.68, 46.87], [-4.37, 6.42, 45.32], [-3.77, 4.68, 42.2], [2.83, 5.03, 40.65], [-3.77, 4.68, 39.09], [2.84, 5.03, 36.06], [-4.98, 3.29, 34.51], [2.84, 5.04, 32.97], [-2.57, 6.07, 54.57], [-1.97, 4.34, 53.02], [-2.57, 6.07, 51.47], [-5.57, 0.18, 48.43], [-0.77, 5.72, 46.87], [-5.57, 0.18, 45.32], [-0.77, 5.72, 42.2], [-2.57, 6.07, 40.65], [-0.77, 5.72, 39.09], [-2.56, 6.06, 36.06], [-1.97, 4.33, 34.5], [-2.56, 6.06, 32.94]], "relaxed_positions_A": [[-2.09, 6.06, 6.87], [-4.19, 4.82, 8.24], [-2.1, 1.15, 8.26], [0.01, 0.04, 9.79], [-2.1, 3.71, 10.31], [-2.1, 6.01, 11.86], [-4.2, 2.41, 11.77], [-2.1, 1.21, 13.54], [0.0, 4.85, 13.54], [-4.2, 7.28, 15.26], [-2.1, 3.64, 15.26], [-4.2, 2.43, 16.97], [-2.1, 6.07, 16.97], [-2.1, 1.21, 18.69], [0.0, 4.85, 18.69], [-2.1, 3.64, 20.4], [4.2, 7.28, 20.4], [-4.2, 2.43, 22.12], [-2.1, 6.07, 22.12], [-4.2, 4.85, 23.84], [-2.1, 1.21, 23.84], [-2.11, 3.67, 25.53], [-8.41, 0.03, 25.54], [-2.08, 6.03, 27.03], [-4.19, 2.38, 27.52], [-4.23, 4.91, 29.05], [-2.11, 1.25, 29.09], [-2.07, 3.67, 30.31], [2.12, 6.06, 6.87], [0.01, 4.82, 8.24], [-6.3, 1.15, 8.26], [-4.2, 0.04, 9.79], [2.11, 3.71, 10.31], [2.1, 6.01, 11.86], [0.0, 2.41, 11.77], [-6.31, 1.21, 13.54], [-4.2, 4.85, 13.54], [0.0, 7.28, 15.26], [-6.31, 3.64, 15.26], [0.0, 2.43, 16.97], [2.1, 6.07, 16.97], [-6.31, 1.21, 18.69], [-4.2, 4.85, 18.69], [2.1, 3.64, 20.4], [0.0, 7.28, 20.4], [0.0, 2.43, 22.12], [2.1, 6.07, 22.12], [0.0, 4.85, 23.84], [-6.31, 1.21, 23.84], [2.1, 3.67, 25.53], [-4.2, 0.03, 25.55], [2.11, 6.0, 27.04], [0.01, 2.38, 27.5], [0.02, 4.96, 28.98], [-6.32, 1.19, 29.03], [2.07, 3.59, 30.3], [-0.17, 3.97, 54.63], [0.43, 2.23, 53.07], [-0.17, 3.97, 51.52], [1.03, 5.35, 48.48], [1.63, 3.62, 46.93], [1.03, 5.35, 45.37], [1.63, 3.62, 42.25], [-0.17, 3.96, 40.7], [1.63, 3.62, 39.15], [-0.17, 3.96, 36.05], [0.43, 2.23, 34.5], [-0.18, 3.96, 32.94], [-3.17, 2.93, 54.63], [-2.57, 1.19, 53.07], [-3.17, 2.93, 51.52], [-1.97, 4.31, 48.48], [-1.37, 2.58, 46.93], [-1.97, 4.31, 45.37], [-1.37, 2.58, 42.25], [-3.17, 2.92, 40.7], [-1.37, 2.58, 39.15], [-3.18, 2.92, 36.06], [-2.58, 1.18, 34.5], [-3.19, 2.92, 32.96], [-0.77, 0.85, 54.63], [-4.37, 6.39, 53.07], [-0.77, 0.85, 51.52], [0.43, 2.23, 48.48], [-7.38, 0.5, 46.93], [0.43, 2.23, 45.37], [-7.37, 0.5, 42.25], [-0.77, 0.84, 40.7], [-7.38, 0.5, 39.15], [-0.77, 0.85, 36.06], [-4.37, 6.39, 34.51], [-0.77, 0.84, 32.94], [-6.17, 1.89, 54.63], [-5.58, 0.15, 53.07], [-6.18, 1.89, 51.52], [-4.97, 3.27, 48.48], [-4.37, 1.54, 46.93], [-4.97, 3.27, 45.37], [-4.37, 1.54, 42.25], [-6.17, 1.88, 40.7], [-4.37, 1.54, 39.15], [-6.18, 1.88, 36.06], [-5.57, 0.14, 34.51], [-6.18, 1.88, 32.96], [0.43, 7.09, 54.63], [1.03, 5.35, 53.07], [0.43, 7.09, 51.52], [-2.57, 1.19, 48.48], [2.23, 6.74, 46.93], [-2.57, 1.19, 45.37], [2.23, 6.74, 42.25], [0.43, 7.08, 40.7], [2.23, 6.74, 39.15], [0.43, 7.08, 36.06], [1.03, 5.35, 34.5], [0.43, 7.08, 32.94], [2.83, 5.01, 54.63], [-4.97, 3.27, 53.07], [2.83, 5.01, 51.52], [-4.37, 6.39, 48.48], [-3.77, 4.66, 46.93], [-4.37, 6.39, 45.37], [-3.77, 4.66, 42.25], [2.83, 5.0, 40.7], [-3.77, 4.66, 39.15], [2.83, 5.01, 36.06], [-4.99, 3.27, 34.51], [2.83, 5.01, 32.96], [-2.57, 6.05, 54.63], [-1.97, 4.31, 53.07], [-2.57, 6.05, 51.52], [-5.57, 0.15, 48.48], [-0.77, 5.7, 46.93], [-5.57, 0.15, 45.37], [-0.77, 5.7, 42.25], [-2.57, 6.04, 40.7], [-0.77, 5.7, 39.15], [-2.57, 6.04, 36.06], [-1.98, 4.31, 34.5], [-2.57, 6.04, 32.94]], "largest_force_eV_per_A": 0.03}, "notes_on_the_results": {"warnings": ["GeTe's bare levels, and so the dipole, are those of its partly filled plane, and may be far from a real surface's. So may the line-up, where the crystals hardly bond."]}, "run_times": ["structure search with the learned potential PET-MAD and D3 (140 atoms): 231 s on 16 vCPUs (AMD EPYC).", "r²SCAN+rVV10 potentials and edges of a bulk crystal in our DFT code, 2 runs (2 to 3 atoms): 3 to 9 s each on 16 vCPUs (AMD EPYC).", "HSE06 band edges of a bulk crystal in our DFT code, 2 runs (2 to 3 atoms): 5 to 17 s each on 16 vCPUs (AMD EPYC).", "r²SCAN+rVV10 relaxation of a slab in our DFT code, 3 runs (56 to 140 atoms): 36 to 208 s each on 16 vCPUs (AMD EPYC).", "r²SCAN+rVV10 single point of a slab in our DFT code, 3 runs (56 to 140 atoms): 48 to 232 s each on 16 vCPUs (AMD EPYC)."]}